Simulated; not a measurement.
{"series": "Wet etching by OH⁻, with 6 further water molecules: Si–OSiH₃, with OH or F on the centre", "what_changes": "the number of F groups on the centre", "about": "These values are gathered from the members' own records, and the series may have further members that aren't given here. A pair of members is compared in the methods that have both. The methods disagree on it if two put it in opposite orders, each by more than any stated margin, and it's otherwise too close to tell if one is within that margin. Signs are counted likewise. A percentage is null where the mean size is within the margin. Agreement between methods doesn't show that they're right.", "quantities": [{"quantity": "the free-energy barrier at 25 °C, in kJ/mol, as the largest rise from the separate reactants, their complex or an intermediate", "methods_and_checks": ["Each cluster is a free molecule, whose name gives the bond that breaks after a dash, or as atoms 1 and 2 of its SMILES, and one step's rate isn't a film's etch rate. The functionals' values are def2-TZVPD single points by PySCF 2.15.1, in SMD water unless another continuum is named, on B3LYP-D4's structures, which a learned potential proposed, and with B3LYP-D4's vibrations. Any CCSD(T) is Psi4 1.11's DLPNO, with MP2's correction to the basis limit and ωB97M-V's solvation. The separate reactants are the cluster alone, and the etchant with its waters, each at 1 mol/L but for water, which is pure. Every method's barrier is along the path whose top is the lowest found by ωB97M-V, though it may start from a minimum beside that path, and every method's highest free energy is on that same path, which needn't be the lowest by the other methods. These calculations missed their check against measurements. ωB97M-V's barriers are 13 kJ/mol (17%) off on average for molecules in water, and order 49 of 53 clearly different pairs rightly, but its differences are about as far off as the measured ones are large. Against films' etch rates it's 27 kJ/mol (30%) off for Si, Ge and their compounds, and 44 (54%) too low for metals' oxides. It orders only 24 of 35 clear pairs of films rightly, and wrongly makes nitride faster than silica in dilute HF, and Ge slower than Si in H₂O₂.", "Water's own path also runs in such a bath, so a barrier above water's doesn't mean that this etchant slows the step."], "members": [{"member": "Si(OH)₃–OSiH₃", "note": "Associative.", "ωB97M-V": 55.9, "PBE0-D3(BJ)": 60.1, "r²SCAN-D4": 56.2, "LC-ωPBE-D3(BJ)": 60.1, "ωB97M-V in C-PCM": 56.1}, {"member": "Si(OH)₂F–OSiH₃", "note": "Associative.", "ωB97M-V": 58.7, "PBE0-D3(BJ)": 59.1, "r²SCAN-D4": 51.3, "LC-ωPBE-D3(BJ)": 57.4, "ωB97M-V in C-PCM": 57.0}, {"member": "Si(OH)F₂–OSiH₃", "note": "Associative.", "ωB97M-V": 65.3, "PBE0-D3(BJ)": 54.5, "r²SCAN-D4": 52.4, "LC-ωPBE-D3(BJ)": 64.8, "ωB97M-V in C-PCM": 60.5}, {"member": "SiF₃–OSiH₃", "note": "Associative.", "ωB97M-V": 52.5, "PBE0-D3(BJ)": 52.0, "r²SCAN-D4": 42.6, "LC-ωPBE-D3(BJ)": 47.2, "ωB97M-V in C-PCM": 55.2}], "agreement": {"margin": 4.0, "all methods": {"on_each_member's_sign": {"agree": 4, "disagree": 0}, "on_each_pair's_order": {"agree": 0, "disagree": 2, "too_close_to_tell": 4}}, "PBE0-D3(BJ) against ωB97M-V": {"on_each_member's_sign": {"agree": 4, "disagree": 0}, "on_each_pair's_order": {"agree": 1, "disagree": 2, "too_close_to_tell": 3}, "mean_difference": -1.67, "mean_absolute_difference_as_percent_of_the_mean_size": 6.8, "mean_absolute_difference_in_changes_between_members_as_percent_of_their_mean_size": 111.4}, "r²SCAN-D4 against ωB97M-V": {"on_each_member's_sign": {"agree": 4, "disagree": 0}, "on_each_pair's_order": {"agree": 2, "disagree": 0, "too_close_to_tell": 4}, "mean_difference": -7.47, "mean_absolute_difference_as_percent_of_the_mean_size": 13.1, "mean_absolute_difference_in_changes_between_members_as_percent_of_their_mean_size": 102.2}, "LC-ωPBE-D3(BJ) against ωB97M-V": {"on_each_member's_sign": {"agree": 4, "disagree": 0}, "on_each_pair's_order": {"agree": 4, "disagree": 0, "too_close_to_tell": 2}, "mean_difference": -0.725, "mean_absolute_difference_as_percent_of_the_mean_size": 4.9, "mean_absolute_difference_in_changes_between_members_as_percent_of_their_mean_size": 71.1}, "ωB97M-V in C-PCM against ωB97M-V": {"on_each_member's_sign": {"agree": 4, "disagree": 0}, "on_each_pair's_order": {"agree": 2, "disagree": 0, "too_close_to_tell": 4}, "mean_difference": -0.9, "mean_absolute_difference_as_percent_of_the_mean_size": 4.0, "mean_absolute_difference_in_changes_between_members_as_percent_of_their_mean_size": 59.2}}}, {"quantity": "the path's highest free energy above the separate reactants at 25 °C, in kJ/mol", "methods_and_checks": ["Each cluster is a free molecule, whose name gives the bond that breaks after a dash, or as atoms 1 and 2 of its SMILES, and one step's rate isn't a film's etch rate. The functionals' values are def2-TZVPD single points by PySCF 2.15.1, in SMD water unless another continuum is named, on B3LYP-D4's structures, which a learned potential proposed, and with B3LYP-D4's vibrations. Any CCSD(T) is Psi4 1.11's DLPNO, with MP2's correction to the basis limit and ωB97M-V's solvation. The separate reactants are the cluster alone, and the etchant with its waters, each at 1 mol/L but for water, which is pure. Every method's barrier is along the path whose top is the lowest found by ωB97M-V, though it may start from a minimum beside that path, and every method's highest free energy is on that same path, which needn't be the lowest by the other methods. These calculations missed their check against measurements. ωB97M-V's barriers are 13 kJ/mol (17%) off on average for molecules in water, and order 49 of 53 clearly different pairs rightly, but its differences are about as far off as the measured ones are large. Against films' etch rates it's 27 kJ/mol (30%) off for Si, Ge and their compounds, and 44 (54%) too low for metals' oxides. It orders only 24 of 35 clear pairs of films rightly, and wrongly makes nitride faster than silica in dilute HF, and Ge slower than Si in H₂O₂.", "Water's own path also runs in such a bath, so a barrier above water's doesn't mean that this etchant slows the step."], "members": [{"member": "Si(OH)₃–OSiH₃", "ωB97M-V": 43.0, "PBE0-D3(BJ)": 44.5, "r²SCAN-D4": 38.1, "LC-ωPBE-D3(BJ)": 52.9, "ωB97M-V in C-PCM": 37.7}, {"member": "Si(OH)₂F–OSiH₃", "ωB97M-V": 32.2, "PBE0-D3(BJ)": 28.9, "r²SCAN-D4": 19.3, "LC-ωPBE-D3(BJ)": 36.6, "ωB97M-V in C-PCM": 25.7}, {"member": "Si(OH)F₂–OSiH₃", "ωB97M-V": 13.6, "PBE0-D3(BJ)": 8.9, "r²SCAN-D4": 1.8, "LC-ωPBE-D3(BJ)": 20.4, "ωB97M-V in C-PCM": 10.8}, {"member": "SiF₃–OSiH₃", "ωB97M-V": 36.1, "PBE0-D3(BJ)": 37.9, "r²SCAN-D4": 30.9, "LC-ωPBE-D3(BJ)": 42.8, "ωB97M-V in C-PCM": 34.3}], "agreement": {"margin": 4.0, "all methods": {"on_each_member's_sign": {"agree": 3, "disagree": 0, "too_close_to_tell": 1}, "on_each_pair's_order": {"agree": 4, "disagree": 0, "too_close_to_tell": 2}}, "PBE0-D3(BJ) against ωB97M-V": {"on_each_member's_sign": {"agree": 4, "disagree": 0}, "on_each_pair's_order": {"agree": 5, "disagree": 0, "too_close_to_tell": 1}, "mean_difference": -1.18, "mean_absolute_difference_as_percent_of_the_mean_size": 9.0, "mean_absolute_difference_in_changes_between_members_as_percent_of_their_mean_size": 26.4}, "r²SCAN-D4 against ωB97M-V": {"on_each_member's_sign": {"agree": 3, "disagree": 0, "too_close_to_tell": 1}, "on_each_pair's_order": {"agree": 5, "disagree": 0, "too_close_to_tell": 1}, "mean_difference": -8.7, "mean_absolute_difference_as_percent_of_the_mean_size": 27.9, "mean_absolute_difference_in_changes_between_members_as_percent_of_their_mean_size": 33.2}, "LC-ωPBE-D3(BJ) against ωB97M-V": {"on_each_member's_sign": {"agree": 4, "disagree": 0}, "on_each_pair's_order": {"agree": 5, "disagree": 0, "too_close_to_tell": 1}, "mean_difference": 6.95, "mean_absolute_difference_as_percent_of_the_mean_size": 22.3, "mean_absolute_difference_in_changes_between_members_as_percent_of_their_mean_size": 18.0}, "ωB97M-V in C-PCM against ωB97M-V": {"on_each_member's_sign": {"agree": 4, "disagree": 0}, "on_each_pair's_order": {"agree": 4, "disagree": 0, "too_close_to_tell": 2}, "mean_difference": -4.1, "mean_absolute_difference_as_percent_of_the_mean_size": 13.1, "mean_absolute_difference_in_changes_between_members_as_percent_of_their_mean_size": 18.0}}}]}